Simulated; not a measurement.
{"formula": "P2Se3", "space_group": "P2_1/c", "property": "electric field gradients and quadrupole couplings", "method": {"name": "r²SCAN+rVV10", "program": "dft", "known_error": "In our tests on 74 crystals, 83 quadrupole couplings of various elements lay typically 10% from the measured ones, and within 25% four times in five, though small ones can be far off."}, "notes": ["The gradients are for atoms at rest. Vzz is the tensor's principal value of largest size. A site's number counts its element's sites in the structure's order.", "The remaining notes are on the crystal's structure and ground state.", "The gap in r²SCAN+rVV10 is typically 20 to 30% too narrow, by our tests."], "values": {"sites": {"P1": {"Vzz_1e21_V_per_m2": -9.2, "asymmetry": 0.03, "Vzz_axis": "at 57° to its shortest bond (to Se)"}, "P2": {"Vzz_1e21_V_per_m2": -9.15, "asymmetry": 0.1, "Vzz_axis": "at 65° to its shortest bond (to Se)"}, "Se1": {"Vzz_1e21_V_per_m2": -43.4, "asymmetry": 0.57}, "Se2": {"Vzz_1e21_V_per_m2": -43.7, "asymmetry": 0.51}, "Se3": {"Vzz_1e21_V_per_m2": -44.3, "asymmetry": 0.36}}}, "structure": {"cell": {"a": 4.422, "b": 9.961, "c": 12.255, "beta": 110.57}, "sites": [["P", "4e", 0.0948, 0.1793, 0.4884], ["P", "4e", 0.3672, 0.2015, 0.7689], ["Se", "4e", 0.1653, 0.6272, 0.5941], ["Se", "4e", 0.2782, 0.0997, 0.3477], ["Se", "4e", 0.5197, 0.2065, 0.1239]], "relaxed_in": "r²SCAN+rVV10", "starting_structure": "a guess, made by putting other elements into another crystal's structure, and relaxing or resizing it with learned potentials"}, "ground_state": {"method": "r²SCAN+rVV10", "program": "dft", "energy_above_hull_meV_per_atom": 0, "magnetic_order": "none"}, "notes_on_the_results": {"notes": ["By Löwdin's projections, P1's p orbital along the axis of Vzz holds 1.27 electrons, and the two across it 0.88 each on average; P2's p orbital along the axis of Vzz holds 1.28 electrons, and the two across it 0.88 each on average. These counts move charge from anions to cations, so they compare only between sites with like neighbours, and to about 0.03 electron. In our tests such counts followed large changes of a gradient, but not always those of about 10%.", "The remaining notes are on the crystal's structure and ground state.", "Only estimates put some other structures of this formula higher, so one may still be lower. They rest on stored DFT results in the DFT code's r²SCAN and the DFT code's r²SCAN+rVV10, shifted by a fit to the scale of the DFT code's r²SCAN+rVV10. Only the shift depends on structures that a learned potential relaxed."]}, "run_times": {"this_property": ["r²SCAN+rVV10 single point with electric field gradients (20 atoms, 84 k-points): 20 s on 16 vCPUs (AMD EPYC).", "r²SCAN+rVV10 single point (20 atoms, 84 k-points): 26 s on 16 vCPUs (AMD EPYC).", "Together these used 12 vCPU-minutes."]}}